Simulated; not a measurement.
{"series": "Core-level shifts of the host's atoms around a guest on a site of Ga next to Ca on a site of Ga in wurtzite GaN", "what_changes": "the guest and the charge, and with them at times the shape or the kind of site", "about": "These values are gathered from the members' own records, and the series may have further members that aren't given here. A pair of members is compared in the methods that have both. The methods disagree on it if two put it in opposite orders, each by more than any stated margin, and it's otherwise too close to tell if one is within that margin. Signs are counted likewise. A percentage is null where the mean size is within the margin. Agreement between methods doesn't show that they're right.", "quantities": [{"quantity": "the N 1s shift of any N that is bonded to H, or else of the defect's own N, or else of the one whose bonds it changes most, or if our count of bonds finds none, of the one within 5.5 Å that has the largest initial-state shift, against its own site in the perfect crystal (or, if it's on none, the mean of the sites), in eV", "methods_and_checks": ["Each is a ΔSCF shift in VASP, with a whole core hole, on r²SCAN's structure in a cell of 156 sites, and is positive for a higher binding energy. A small v is a vacancy. This method missed its lab check: r²SCAN's shifts of hosts' atoms were a mean 56% off those measured for the same bonds at surfaces, at interfaces and in films, mostly too large at charged defects and too small at neutral ones, and its shifts of guests were 89% off. That of Si–H in silicon had the wrong sign, and no metal's line was checked."], "members": [{"member": "Al_Ga–Ca_Ga(-1)", "note": "The N is on or near a site of its own, 1.8 Å from the nearest part of the defect, and has 1 Al at 1.83 Å, 2 Ga at 1.89 to 1.90 Å and 1 Ca at 2.23 Å.", "r²SCAN": -1.41, "HSE06": -1.44, "PBEsol": -1.39}, {"member": "B_Ga–Ca_Ga(-1)", "note": "The N is on or near a site of its own, 1.5 Å from the nearest part of the defect, and has 1 B at 1.46 Å, 2 Ga at 1.94 Å and 1 Ca at 2.28 Å.", "r²SCAN": -0.7, "HSE06": -0.71, "PBEsol": -0.7}], "agreement": {"margin": 0.1, "all methods": {"on_each_member's_sign": {"agree": 2, "disagree": 0}, "on_each_pair's_order": {"agree": 1, "disagree": 0}}, "HSE06 against r²SCAN": {"on_each_member's_sign": {"agree": 2, "disagree": 0}, "on_each_pair's_order": {"agree": 1, "disagree": 0}, "mean_difference": -0.02, "mean_absolute_difference_as_percent_of_the_mean_size": 1.9, "mean_absolute_difference_in_changes_between_members_as_percent_of_their_mean_size": 2.8}, "PBEsol against r²SCAN": {"on_each_member's_sign": {"agree": 2, "disagree": 0}, "on_each_pair's_order": {"agree": 1, "disagree": 0}, "mean_difference": 0.01, "mean_absolute_difference_as_percent_of_the_mean_size": 0.9, "mean_absolute_difference_in_changes_between_members_as_percent_of_their_mean_size": 2.8}}}]}